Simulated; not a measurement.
{"series": "O replaced by 2 X (7.0 per nm², or 3/2 for each (1×1) cell of the unreconstructed face), on bare rutile SnO₂(110)", "what_changes": "the halogen X", "about": "These values are gathered from the members' own records, and the series may have further members that aren't given here. A pair of members is compared in the methods that have both. The methods disagree on it if two put it in opposite orders, each by more than any stated margin, and it's otherwise too close to tell if one is within that margin. Signs are counted likewise. A percentage is null where the mean size is within the margin. Agreement between methods doesn't show that they're right.", "quantities": [{"quantity": "the mean energy of O(surface) + 2 HX(g) → 2 X(surface) + H₂O(g), in eV", "methods_and_checks": ["r²SCAN+rVV10, on the lowest structures that a search on learned potentials and DFT's relaxations found. A mean or a change counts from the starting surface. RPBE, rev-vdW-DF2 and HSE06 are single points on the r²SCAN+rVV10 structures and lattice, and of those only rev-vdW-DF2 has dispersion. The cell keeps the untreated lattice, so a modified layer can be strained. Energies have no zero-point, thermal or spin–orbit terms, and none is a barrier. These values haven't been checked against measurements."], "members": [{"member": "F", "note": "Back bonds broken in the cell, besides those of the atoms that were exchanged: 1. Added atoms that lie beneath a neighbour: 4. Atoms other than H, N, O, S and halogens that lie over 1.2 Å from the starting places that they best match: 1 Sn (up to 4.7 Å; 1 lifted by over 1.5 Å, and at most 3.0).", "r²SCAN+rVV10": -1.35, "RPBE": -0.9, "rev-vdW-DF2": -1.07, "HSE06": -1.12}, {"member": "Cl", "note": "Back bonds broken in the cell, besides those of the atoms that were exchanged: 1. Added atoms that lie beneath a neighbour: 3. Atoms other than H, N, O, S and halogens that lie over 1.2 Å from the starting places that they best match: 1 Sn (up to 5.6 Å; 1 lifted by over 1.5 Å, and at most 4.3).", "r²SCAN+rVV10": -0.96, "RPBE": -0.21, "rev-vdW-DF2": -0.83, "HSE06": -0.7}, {"member": "Br", "note": "Back bonds broken in the cell, besides those of the atoms that were exchanged: 20. Added atoms that lie beneath a neighbour: 2. Atoms other than H, N, O, S and halogens that lie over 1.2 Å from the starting places that they best match: 11 Sn (up to 6.4 Å; 5 lifted by over 1.5 Å, and at most 5.1). With so many moved, another matching of the atoms could give far fewer broken and new bonds. New bonds among the surface's own atoms: 10 Sn–O.", "r²SCAN+rVV10": -0.72, "RPBE": -0.71, "rev-vdW-DF2": -0.81, "HSE06": -0.72}], "agreement": {"margin": 0.03, "all methods": {"on_each_member's_sign": {"agree": 3, "disagree": 0}, "on_each_pair's_order": {"agree": 2, "disagree": 1}}, "RPBE against r²SCAN+rVV10": {"on_each_member's_sign": {"agree": 3, "disagree": 0}, "on_each_pair's_order": {"agree": 2, "disagree": 1}, "mean_difference": 0.403, "mean_absolute_difference_as_percent_of_the_mean_size": 39.9, "mean_absolute_difference_in_changes_between_members_as_percent_of_their_mean_size": 117.5}, "rev-vdW-DF2 against r²SCAN+rVV10": {"on_each_member's_sign": {"agree": 3, "disagree": 0}, "on_each_pair's_order": {"agree": 2, "disagree": 0, "too_close_to_tell": 1}, "mean_difference": 0.107, "mean_absolute_difference_as_percent_of_the_mean_size": 16.5, "mean_absolute_difference_in_changes_between_members_as_percent_of_their_mean_size": 58.7}, "HSE06 against r²SCAN+rVV10": {"on_each_member's_sign": {"agree": 3, "disagree": 0}, "on_each_pair's_order": {"agree": 2, "disagree": 0, "too_close_to_tell": 1}, "mean_difference": 0.163, "mean_absolute_difference_as_percent_of_the_mean_size": 16.2, "mean_absolute_difference_in_changes_between_members_as_percent_of_their_mean_size": 41.3}}}, {"quantity": "the rise of the vacuum level over the slab's inside, in eV", "methods_and_checks": ["r²SCAN+rVV10, on the lowest structures that a search on learned potentials and DFT's relaxations found. A mean or a change counts from the starting surface. RPBE, rev-vdW-DF2 and HSE06 are single points on the r²SCAN+rVV10 structures and lattice, and of those only rev-vdW-DF2 has dispersion. The cell keeps the untreated lattice, so a modified layer can be strained. Energies have no zero-point, thermal or spin–orbit terms, and none is a barrier. These values haven't been checked against measurements. A rebuilt layer's shift of levels depends on the structure that its search ended in, which all the methods share. In 76 such layers a second search moved it by a mean 22% (0.24 eV) in r²SCAN+rVV10, and by up to 2 eV, with a change of sign. It moved 78 plain overlayers' shifts by a mean 4%, and seven of those by 0.05 to 0.5 eV."], "members": [{"member": "F", "r²SCAN+rVV10": 2.05, "RPBE": 2.08, "rev-vdW-DF2": 2.02, "HSE06": 2.12}, {"member": "Cl", "r²SCAN+rVV10": 0.68, "RPBE": 0.65, "rev-vdW-DF2": 0.39, "HSE06": 0.66}, {"member": "Br", "r²SCAN+rVV10": -0.06, "RPBE": -0.02, "rev-vdW-DF2": -0.17, "HSE06": -0.07}], "agreement": {"margin": 0.03, "all methods": {"on_each_member's_sign": {"agree": 2, "disagree": 0, "too_close_to_tell": 1}, "on_each_pair's_order": {"agree": 3, "disagree": 0}}, "RPBE against r²SCAN+rVV10": {"on_each_member's_sign": {"agree": 2, "disagree": 0, "too_close_to_tell": 1}, "on_each_pair's_order": {"agree": 3, "disagree": 0}, "mean_difference": 0.0133, "mean_absolute_difference_as_percent_of_the_mean_size": 3.6, "mean_absolute_difference_in_changes_between_members_as_percent_of_their_mean_size": 3.3}, "rev-vdW-DF2 against r²SCAN+rVV10": {"on_each_member's_sign": {"agree": 3, "disagree": 0}, "on_each_pair's_order": {"agree": 3, "disagree": 0}, "mean_difference": -0.143, "mean_absolute_difference_as_percent_of_the_mean_size": 15.4, "mean_absolute_difference_in_changes_between_members_as_percent_of_their_mean_size": 12.3}, "HSE06 against r²SCAN+rVV10": {"on_each_member's_sign": {"agree": 3, "disagree": 0}, "on_each_pair's_order": {"agree": 3, "disagree": 0}, "mean_difference": 0.0133, "mean_absolute_difference_as_percent_of_the_mean_size": 3.6, "mean_absolute_difference_in_changes_between_members_as_percent_of_their_mean_size": 4.3}}}, {"quantity": "the energy to take off SnX₄(g), in eV", "methods_and_checks": ["r²SCAN+rVV10. Each value is one local removal from the lowest structure that a search found, with ligands from within 5 Å. What stays behind was only relaxed, so a value is an upper bound, and can jump by several eV between members with the atom that was within reach and how well its hole heals. All the methods share those structures, so their agreement doesn't make such a jump a trend in etching. None has been checked against a measurement. RPBE, rev-vdW-DF2 and HSE06 are single points on the r²SCAN+rVV10 structures and lattice, and of those only rev-vdW-DF2 has dispersion. The cell keeps the untreated lattice, so a modified layer can be strained. Energies have no zero-point, thermal or spin–orbit terms, and none is a barrier."], "members": [{"member": "F", "note": "Bonds cut: 3 Sn–F. It had 4 of its 4 ligands already.", "r²SCAN+rVV10": 2.36, "RPBE": 0.75, "rev-vdW-DF2": 1.74, "HSE06": 1.56}, {"member": "Cl", "note": "Bonds cut: 2 Sn–Cl. It had 4 of its 4 ligands already.", "r²SCAN+rVV10": 0.27, "RPBE": -1.14, "rev-vdW-DF2": 0.14, "HSE06": -0.56}, {"member": "Br", "note": "Bonds cut: 1 Sn–O and 1 Sn–Br. It had 3 of its 4 ligands, and took 1 from other atoms.", "r²SCAN+rVV10": 1.35, "RPBE": 0.33, "rev-vdW-DF2": 1.19, "HSE06": 0.79}], "agreement": {"margin": 0.03, "all methods": {"on_each_member's_sign": {"agree": 2, "disagree": 1}, "on_each_pair's_order": {"agree": 3, "disagree": 0}}, "RPBE against r²SCAN+rVV10": {"on_each_member's_sign": {"agree": 2, "disagree": 1}, "on_each_pair's_order": {"agree": 3, "disagree": 0}, "mean_difference": -1.35, "mean_absolute_difference_as_percent_of_the_mean_size": 101.5, "mean_absolute_difference_in_changes_between_members_as_percent_of_their_mean_size": 28.2}, "rev-vdW-DF2 against r²SCAN+rVV10": {"on_each_member's_sign": {"agree": 3, "disagree": 0}, "on_each_pair's_order": {"agree": 3, "disagree": 0}, "mean_difference": -0.303, "mean_absolute_difference_as_percent_of_the_mean_size": 22.9, "mean_absolute_difference_in_changes_between_members_as_percent_of_their_mean_size": 23.4}, "HSE06 against r²SCAN+rVV10": {"on_each_member's_sign": {"agree": 2, "disagree": 1}, "on_each_pair's_order": {"agree": 3, "disagree": 0}, "mean_difference": -0.73, "mean_absolute_difference_as_percent_of_the_mean_size": 55.0, "mean_absolute_difference_in_changes_between_members_as_percent_of_their_mean_size": 12.9}}}]}